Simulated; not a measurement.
{"film": "amorphous In–Ga oxide (In:Ga = 1:5)", "defect": "an oxygen vacancy", "series": "Oxygen vacancies in amorphous In–Ga oxide (In:Ga = 1:5), from site to site", "method": "Plane-wave PAW DFT in our DFT code, at the one k-point (¼, ¼, ¼) and at the film's own fixed lattice. r²SCAN found the structures, with the middle of a smooth cutoff at 330 eV in the searches and then at 540 eV. HSE06, DD-PBE0 and HISS are single points at those structures, at 510 eV. DD-PBE0 has 1/ε∞ = 0.298 of exact exchange, by the film's calculated ε∞, and HISS is a double range-separated hybrid. An even number of electrons was relaxed without spin, and then tested for a lower magnetic state in r²SCAN, but in the hybrids only at saddles with a narrow gap. \"HSE06, relaxed\" is no single point, but has each structure converged again in HSE06. At each charge DFT relaxed starting structures about the site, and for a full shell that stayed there a learned potential proposed more. The lowest form at the site was taken, which needn't be the lowest in the cell. Where hops were searched, it then settled, step by step, into any lower minimum that it reaches with its electrons kept, either over less than 0.2 eV or, if that minimum is no hop away, by a way no higher than its lowest hop. Values are for the settled form unless they say otherwise. A vacancy lies at that O site of the perfect film which is left over when all O are matched to those by the least movement, so it can move while trapped electrons stay on some of the same metals. An ionised one often settles at another site, and its main level then includes that move. Annealing, which wasn't done, would let an ionised one find lower sites and the glass close up further about it, and so raise its levels. A hop moves an O or H by over 1.5 Å to another site, or changes what an H is bonded to. It keeps any trapped electrons at every minimum and saddle on its way, and in r²SCAN has a barrier back of at least 0.15 eV. Its barrier is r²SCAN's highest saddle over the start, with no zero-point energy or correction for images. Where it has several, those within 0.1 eV of that one were tested too, and some lower ones, as where its prefactor is large. Its rate adds the waiting time over any of them that lengthens the wait by a quarter or more in some method. An untested one may still be the slowest. A rate is along that one way, and counts no time in any minimum but the start. A hop's end may fall further. A single hop may be undone, so these aren't the activation energies of diffusion. Climbing-image nudged elastic bands (NEBs) ran towards the likeliest neighbouring minima. A saddle was sought at each hump, and any that converged was relaxed down both sides, until saddles, or NEBs with no hump, joined the two ends, or a few rounds had run. The lowest hops found are given, with each sort of end in turn. Rates are from harmonic transition-state theory with quantum modes and no thermal expansion, times Skodje and Truhlar's tunnelling factor for a parabolic barrier. A prefactor is one saddle's rate divided by exp(−barrier/kT), so it includes the zero-point energy, which the barrier leaves out. Every method's rate has r²SCAN's prefactor, in which any other mode within 15 cm⁻¹ of zero counts as 15. The modes are the whole cell's, at the lower cutoff. Structures and charges are r²SCAN's. In, Ga and Zn count as bonded to O within 2.65, 2.35 and 2.5 Å, and to H within 2.45, 2.2 and 2.25. A bond to O is broken or made if it passes that by 0.15 Å on both sides. Coordinates are in Å from the O, the vacant site, the H or the middle of two H.", "film's_making": "The film is modelled by 8 cubic, periodic and stoichiometric cells of 180 atoms, with no surface and no hydrogen of their own. A learned potential cooled each from a melt, at 10 K/ps from 1,900 to 700 K, at no pressure. r²SCAN relaxed the cells to zero pressure, though a cube keeps a shear stress of about 1 GPa, and aged them: it put a vacancy (neutral, and +2) or a proton at each O, or a hydride beside each metal atom, relaxed, undid that and relaxed again, and kept any form that was over 0.04 eV lower with no O–O or metal–metal bond. A wider search can still find lower ones. A sputtered or ALD film isn't made so, and its structure may differ.", "known_errors": "At 34 sites r²SCAN's search was repeated with twice the effort and another seed. Of their 50 lowest barriers, 37 stayed within 0.05 eV. The rest moved by a median of 24%, and three several-fold, mostly as the defect began in another form. At the full cutoff and with opposite finite differences, 12 hops' r²SCAN prefactors moved by 0.08 of a decade (root mean square; 20%), but the harmonic approximation itself wasn't tested. Converged again in cells eight times as large, in r²SCAN at the lower cutoff, 61 barriers moved by 0.10 eV (root mean square; 12% of their mean), and most where the defect rearranges the film widely. Nine more had saddles whose filled level lay over r²SCAN's conduction edge or within 0.3 eV of it, and at least four of those ionised. Even with their electrons kept at the defect, the nine fell by 25% on average (17% in HSE06 at those structures), and two by over 75%. At the same structures, 31 r²SCAN barriers differed in VASP by 0.05 eV (root mean square; 6%). Against the RPA at the same structures, 36 barriers of defects with H were on average 12% lower in r²SCAN, and 7 to 8% in HSE06 and DD-PBE0, while HISS's scattered by 12%. For 24 of bare vacancies, the root mean square difference was 5% in HSE06 and DD-PBE0, 10% in r²SCAN and 14% in HISS. ", "lab_check": "We found no measured barrier or rate that is known to be this defect's, so these values are unchecked. Models of films' anneals and transistors' drift that were built on like calculations have missed their tests against measurements.", "cell": {"atoms": "In12 Ga60 O108", "side_Å": 13.13, "film's_density_g/cm³": 5.5}, "site": "cell 6, site 101 (InGa2), an O that was chosen at random, apart from its cell's others", "charges": [{"charge": "+2", "start": {"vacant_O_site_in_the_perfect_film,_which_isn't_the_chosen_one": {"its_metals_(and_how_many_O_each_has)": "Ga at 1.81 Å (4 O), Ga at 1.83 Å (4 O), In at 2.15 Å (6 O)", "Bader_charge_e": -1.33, "electron's_potential_energy_over_the_mean_at_O_eV": 0.24}}, "search": "21 relaxations at neighbouring places, 91 NEBs and 106 saddles", "hops": [{"hop": "the vacancy moves", "saddles_on_the_way": 3, "at_the_highest": "a rearrangement on the way", "film's_change": {"furthest_move": "O by 2.26 Å", "move_over_0.5_Å": "18 O, 8 Ga and 3 In", "bonds_broken": "7 In–O and 4 Ga–O", "bonds_made": "5 In–O and 7 Ga–O"}, "saddle": {"its_unstable_mode_moves_most": "Ga", "moving_O's_metals": "Ga at 1.84 Å (4 O), Ga at 1.93 Å (4 O)", "atoms_within_3.5_Å_of_the_moving_O_xyz": "O 0.00 0.00 0.00; Ga 1.28 0.76 -1.07; Ga -0.09 -0.32 1.90; Ga -1.20 -2.08 -0.23; Ga -2.24 0.73 -0.82; O -1.50 -1.45 1.49; O 0.27 -2.44 -1.51; O 1.47 2.46 -0.36; O -2.41 -1.05 -1.21; O -1.01 1.01 2.78; O -1.56 1.94 -1.99; O 2.87 0.07 -1.51; O -2.97 1.37 0.65; O 0.90 1.31 -2.98; O 1.07 -1.27 3.07", "imaginary_wavenumber_cm⁻¹": 133}, "end": {"metals_about_the_emptied_site": "Ga3"}, "end_over_the_start_eV": {"r²SCAN": 0.61, "HSE06": 0.63, "DD-PBE0": 0.63, "HISS": 0.63, "HSE06, relaxed": 0.63}, "barrier_eV": {"r²SCAN": 0.95, "HSE06": 1.02, "DD-PBE0": 1.05, "HISS": 1.1, "HSE06, relaxed": 1.01}, "barrier's_range_across_methods": {"eV": 0.15, "percent_of_their_mean": 15}, "zero-point_change_eV": -0.03, "other_saddles_that_slow_it": [{"over_r²SCAN's_highest_eV": {"r²SCAN": -0.01, "HSE06": -0.07, "DD-PBE0": -0.1, "HISS": -0.14}, "imaginary_wavenumber_cm⁻¹": 79, "zero-point_change_eV": 0.0, "prefactor_THz": {"100 °C": 3.7, "250 °C": 3.8, "400 °C": 3.9}}], "rates": {"100 °C": {"prefactor_THz": 9.1, "log10_of_the_rate_per_second": {"r²SCAN": -0.3, "HSE06": -0.9, "DD-PBE0": -1.2, "HISS": -1.9, "HSE06, relaxed": -0.8}, "range_in_decades": 1.6}, "250 °C": {"prefactor_THz": 8.0, "log10_of_the_rate_per_second": {"r²SCAN": 3.3, "HSE06": 2.9, "DD-PBE0": 2.7, "HISS": 2.3, "HSE06, relaxed": 3.0}, "range_in_decades": 1.0}, "400 °C": {"prefactor_THz": 7.6, "log10_of_the_rate_per_second": {"r²SCAN": 5.3, "HSE06": 5.1, "DD-PBE0": 4.9, "HISS": 4.6, "HSE06, relaxed": 5.1}, "range_in_decades": 0.8}}, "notes": ["Its rates count the other saddle given too, while the barrier and the prefactor beside them are those of r²SCAN's highest alone. A height over it is from single points at both saddles, as the search left them, with spin tested only at a narrow gap. Relaxed HSE06 takes HSE06's."]}, {"hop": "the vacancy moves", "saddles_on_the_way": 2, "at_the_highest": "a rearrangement on the way", "film's_change": {"furthest_move": "O by 1.84 Å", "move_over_0.5_Å": "22 O, 4 In and 9 Ga", "bonds_broken": "7 In–O and 5 Ga–O", "bonds_made": "7 In–O and 9 Ga–O"}, "saddle": {"its_unstable_mode_moves_most": "Ga", "moving_O's_metals": "Ga at 1.82 Å (4 O), Ga at 1.87 Å (4 O)", "atoms_within_3.5_Å_of_the_moving_O_xyz": "O 0.00 0.00 0.00; Ga -1.29 -1.13 0.62; Ga -0.06 1.85 -0.24; Ga -0.24 -0.14 -2.51; O -0.35 1.65 -2.08; O 2.78 -0.09 -0.25; O -2.44 -0.01 1.55; O -1.75 -1.05 -2.21; O -0.50 -2.47 1.75; In 2.43 -1.55 1.28; O -0.73 2.88 1.08; O 1.45 -3.00 0.11; O 1.35 -0.79 -2.99; O 1.62 2.96 -0.40; O -2.66 -2.17 -0.06; O 1.35 -0.92 3.05", "imaginary_wavenumber_cm⁻¹": 100}, "end": {"metals_about_the_emptied_site": "In2Ga"}, "end_over_the_start_eV": {"r²SCAN": 1.02, "HSE06": 1.04, "DD-PBE0": 1.08, "HISS": 1.19, "HSE06, relaxed": 1.04}, "barrier_eV": {"r²SCAN": 1.17, "HSE06": 1.24, "DD-PBE0": 1.29, "HISS": 1.41, "HSE06, relaxed": 1.24}, "barrier's_range_across_methods": {"eV": 0.24, "percent_of_their_mean": 19}, "zero-point_change_eV": -0.07, "rates": {"100 °C": {"prefactor_THz": 160.0, "log10_of_the_rate_per_second": {"r²SCAN": -1.6, "HSE06": -2.6, "DD-PBE0": -3.2, "HISS": -4.8, "HSE06, relaxed": -2.6}, "range_in_decades": 3.2}, "250 °C": {"prefactor_THz": 120.0, "log10_of_the_rate_per_second": {"r²SCAN": 2.8, "HSE06": 2.1, "DD-PBE0": 1.6, "HISS": 0.5, "HSE06, relaxed": 2.1}, "range_in_decades": 2.3}, "400 °C": {"prefactor_THz": 110.0, "log10_of_the_rate_per_second": {"r²SCAN": 5.2, "HSE06": 4.7, "DD-PBE0": 4.4, "HISS": 3.5, "HSE06, relaxed": 4.7}, "range_in_decades": 1.8}}}, {"hop": "the vacancy moves", "saddles_on_the_way": 3, "at_the_highest": "a rearrangement on the way", "film's_change": {"furthest_move": "O by 2.62 Å", "move_over_0.5_Å": "8 O and 4 Ga", "bonds_broken": "1 In–O and 6 Ga–O", "bonds_made": "2 In–O and 6 Ga–O"}, "saddle": {"its_unstable_mode_moves_most": "O", "moving_O's_metals": "Ga at 1.88 Å (5 O), Ga at 1.97 Å (4 O), Ga at 2.19 Å (5 O)", "atoms_within_3.5_Å_of_the_moving_O_xyz": "O 0.00 0.00 0.00; Ga 0.12 -1.70 0.80; Ga 1.46 1.32 -0.07; Ga -1.51 -1.05 -1.19; O 0.18 -2.14 -1.37; O -1.67 -2.02 0.44; O 1.63 0.97 -1.88; Ga 1.03 -0.73 -2.35; O 2.46 0.29 1.14; Ga -0.72 0.44 2.68; O 0.08 -1.22 2.64; O -2.85 0.15 -0.82; O -2.27 0.99 1.66; O 0.93 2.67 0.98; O -1.14 2.56 -1.14; Ga -2.48 1.96 0.06; O -0.65 0.01 -3.14; O 1.48 -2.82 1.40", "imaginary_wavenumber_cm⁻¹": 80}, "end": {"metals_about_the_emptied_site": "InGa2"}, "end_over_the_start_eV": {"r²SCAN": 1.12, "HSE06": 1.06, "DD-PBE0": 1.06, "HISS": 1.09, "HSE06, relaxed": 1.06}, "barrier_eV": {"r²SCAN": 1.51, "HSE06": 1.5, "DD-PBE0": 1.53, "HISS": 1.66, "HSE06, relaxed": 1.5}, "barrier's_range_across_methods": {"eV": 0.17, "percent_of_their_mean": 11}, "zero-point_change_eV": -0.02, "other_saddles_that_slow_it": [{"over_r²SCAN's_highest_eV": {"r²SCAN": -0.08, "HSE06": -0.15, "DD-PBE0": -0.18, "HISS": -0.26}, "imaginary_wavenumber_cm⁻¹": 59, "zero-point_change_eV": 0.01, "prefactor_THz": {"100 °C": 0.44, "250 °C": 0.49, "400 °C": 0.51}}], "rates": {"100 °C": {"prefactor_THz": 2.9, "log10_of_the_rate_per_second": {"r²SCAN": -8.1, "HSE06": -7.8, "DD-PBE0": -8.3, "HISS": -10.0, "HSE06, relaxed": -7.8}, "range_in_decades": 2.2}, "250 °C": {"prefactor_THz": 2.7, "log10_of_the_rate_per_second": {"r²SCAN": -2.4, "HSE06": -2.1, "DD-PBE0": -2.4, "HISS": -3.6, "HSE06, relaxed": -2.1}, "range_in_decades": 1.5}, "400 °C": {"prefactor_THz": 2.6, "log10_of_the_rate_per_second": {"r²SCAN": 0.8, "HSE06": 1.1, "DD-PBE0": 0.8, "HISS": -0.1, "HSE06, relaxed": 1.1}, "range_in_decades": 1.1}}, "notes": ["Its rates count the other saddle given too, while the barrier and the prefactor beside them are those of r²SCAN's highest alone. A height over it is from single points at both saddles, as the search left them, with spin tested only at a narrow gap. Relaxed HSE06 takes HSE06's."]}]}, {"charge": "0", "start": {"vacant_O_site_in_the_perfect_film": {"its_metals_(and_how_many_O_each_has)": "Ga at 1.85 Å (4 O), Ga at 1.86 Å (4 O), In at 2.18 Å (6 O)", "Bader_charge_e": -1.3, "electron's_potential_energy_over_the_mean_at_O_eV": 0.35}, "trapped_electrons": {"of_the_highest_filled_level": "Ga with 3 O has 20% (and gains 0.60 e), Ga with 3 O has 18% (and gains 0.63 e)", "closest_of_those_metals": "Ga–Ga at 2.43 Å, against 3.18 in the perfect film"}}, "search": "14 relaxations at neighbouring places, 17 NEBs and 21 saddles", "ionising": "It can give electrons to the conduction band. In r²SCAN the lowest such way found has its top 1.43 eV over the start. That is only an upper bound, and has no rate, since the band lies well over its true edge at this k-point.", "hops": [{"hop": "the vacancy moves", "saddles_on_the_way": 3, "at_the_highest": "a rearrangement on the way", "film's_change": {"furthest_move": "O by 3.24 Å", "move_over_0.5_Å": "3 O and 1 Ga", "bonds_broken": "1 In–O and 2 Ga–O", "bonds_made": "4 Ga–O"}, "saddle": {"its_unstable_mode_moves_most": "Ga", "moving_O's_metals": "Ga at 1.83 Å (4 O), Ga at 1.96 Å (4 O), In at 2.05 Å (6 O)", "atoms_within_3.5_Å_of_the_moving_O_xyz": "O 0.00 0.00 0.00; Ga -1.74 0.54 -0.20; Ga 0.62 -1.79 0.51; In 1.28 0.32 -1.57; O 2.21 -1.38 -0.39; O 1.28 2.37 -0.44; O -2.05 0.86 1.59; O -2.26 -0.88 -1.36; Ga 1.08 0.04 2.61; O -0.81 -2.83 -0.07; O 0.58 -1.46 -2.57; O -2.63 2.11 -0.55; Ga -2.59 -2.24 -0.10", "imaginary_wavenumber_cm⁻¹": 123}, "end": {"trapped_electrons": {"of_the_highest_filled_level": "Ga with 3 O has 20% (and gains 0.62 e), In with 4 O has 18% (and gains 0.54 e)", "closest_of_those_metals": "Ga–In at 2.63 Å, against 3.29 in the perfect film"}, "metals_about_the_emptied_site": "InGa2"}, "end_over_the_start_eV": {"r²SCAN": -0.26, "HSE06": -0.26, "DD-PBE0": -0.25, "HISS": -0.2, "HSE06, relaxed": -0.27}, "barrier_eV": {"r²SCAN": 1.26, "HSE06": 1.54, "DD-PBE0": 1.78, "HISS": 2.15, "HSE06, relaxed": 1.56}, "barrier's_range_across_methods": {"eV": 0.89, "percent_of_their_mean": 54}, "zero-point_change_eV": -0.09, "other_saddles_that_slow_it": [{"over_r²SCAN's_highest_eV": {"r²SCAN": -0.03, "HSE06": -0.3, "DD-PBE0": -0.49, "HISS": -0.77}, "imaginary_wavenumber_cm⁻¹": 106, "zero-point_change_eV": -0.03, "prefactor_THz": {"100 °C": 22.0, "250 °C": 20.0, "400 °C": 20.0}}], "rates": {"100 °C": {"prefactor_THz": 110.0, "log10_of_the_rate_per_second": {"DD-PBE0": -10.0}}, "250 °C": {"prefactor_THz": 71.0, "log10_of_the_rate_per_second": {"DD-PBE0": -3.3}}, "400 °C": {"prefactor_THz": 58.0, "log10_of_the_rate_per_second": {"DD-PBE0": 0.5}}}, "notes": ["At the saddle, in r²SCAN, HSE06, HISS and relaxed HSE06, the highest filled level lies over the conduction edge or within 0.3 eV of it, so in a larger cell the band may take its electrons.", "At the saddle, in HISS, two electrons are unpaired, though the structure was found without spin.", "At the saddle, the program warns of gap_may_close in HISS.", "Its rates count the other saddle given too, while the barrier and the prefactor beside them are those of r²SCAN's highest alone. A height over it is from single points at both saddles, as the search left them, with spin tested only at a narrow gap."]}]}], "note_on_the_runs": "A run of rough relaxations has up to four, with the time of all and the steps of the longest.", "run_times": ["rough r²SCAN relaxations of a search, in our DFT code, 12 runs (179 atoms): 176 to 2,073 s each on 4 vCPUs (AMD EPYC, Intel Xeon).", "rough r²SCAN bands, with their saddles and descents, in our DFT code, 67 runs (179 atoms): 173 to 7,801 s each on 4 vCPUs (AMD EPYC, Intel Xeon).", "rough r²SCAN bands, with their saddles and descents, in our DFT code, 40 runs (179 atoms): 212 to 3,836 s each on 8 vCPUs (AMD EPYC, Intel Xeon).", "rough r²SCAN bands, with their saddles and descents, in our DFT code (179 atoms): 58 s on one H100.", "r²SCAN saddle search and single point, in our DFT code, 2 runs (179 atoms): 554 to 868 s each on 8 vCPUs (Intel Xeon).", "single points in HSE06, DD-PBE0, HISS, with the search for lower states, in our DFT code, 8 runs (179 atoms): 38 to 299 s each on one H100.", "HSE06 saddle search and single point, in our DFT code, 4 runs (179 atoms): 25 to 34 s each on one H100.", "r²SCAN relaxation and single point, in our DFT code, 2 runs (179 atoms): 804 to 857 s each on 8 vCPUs (Intel Xeon).", "HSE06 relaxation and single point, in our DFT code, 4 runs (179 atoms): 25 to 42 s each on one H100.", "the whole cell's rough r²SCAN force constants, by finite differences, in our DFT code, 9 runs (179 atoms): 184 to 221 s each on one H100.", "r²SCAN saddle search and single point, in our DFT code, 3 runs (179 atoms): 14 to 18 s each on one H100.", "r²SCAN relaxation and single point, in our DFT code, 2 runs (179 atoms): 12 to 13 s each on one H100.", "single points in r²SCAN, HSE06, DD-PBE0, HISS, with the search for lower states, in our DFT code, 7 runs (179 atoms): 44 to 335 s each on one H100."]}